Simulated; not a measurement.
{"formula": "Hf4Cu2O", "space_group": "Fd-3m", "property": "Bader charges", "method": {"name": "r²SCAN, with Bader's analysis of the density", "program": "our DFT code", "known_error": "In our tests on over 100 crystals, our DFT code's and VASP's mean charges of an element differed by 0.01 e in the median, and by about 0.3 e at most, in perchlorates, where our DFT code's match a calculation with all the electrons."}, "notes": ["A Bader charge is not an oxidation state: in a salt it's usually smaller, and in an alloy it also counts how the atoms share the space.", "Our own script averages the atoms' charges, and gives any maximum of the density on a bond between two like atoms of a non-metal or metalloid to those atoms.", "Electrons between the atoms, as in an electride, count as an atom's unless the density has a maximum there.", "The values leave out spin–orbit coupling."], "caution": "The crystal's structure or ground state is in some doubt; see the notes after the results.", "values": {"mean_charges_e": {"Hf": 1.07, "Cu": -1.38, "O": -1.51}, "mean_basin_volumes_Å3": {"Hf": 16.1, "Cu": 18.3, "O": 10.1}}, "structure": {"origin_choice": 2, "cell": {"a": 12.12}, "sites": [["Hf", "16c", 0, 0, 0], ["Hf", "48f", 0.4412, 0.125, 0.125], ["Cu", "32e", 0.211, 0.211, 0.211], ["O", "16d", 0.5, 0.5, 0.5]], "relaxed_in": "r²SCAN", "starting_structure": "a guess, made by putting other elements into another crystal's structure, and relaxing or resizing it with learned potentials"}, "ground_state": {"method": "r²SCAN", "program": "our DFT code", "energy_above_hull_meV_per_atom": 12, "magnetic_order": "ferromagnetic", "kind_of_order_is_decided_in_this_method": false}, "notes_on_the_results": {"notes": ["The remaining notes are on the crystal's structure and ground state.", "The magnetic order is undecided, since a rougher run with opposed spins, which are slight within the atomic spheres, ended near or below parallel spins and wasn't followed up. DFT often gives a metal weak moments that the real one lacks, so this one's may not be real."]}, "run_times": {"this_property": ["Our DFT code, r²SCAN single point with Bader charges (28 atoms, 6×6×6 k-mesh, spin-polarised): 3.1 min on 16 vCPUs (Intel Xeon)."]}}